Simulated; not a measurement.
{"formula": "Fr2TlNbO4", "space_group": "I-4", "property": "effective masses", "method": {"name": "r²SCAN without spin–orbit coupling or phonons, as the bare bands' conductivity masses, averaged over each edge's carriers at 300 K", "program": "The DFT code and BoltzTraP2 26.3.1"}, "notes": ["A carrier's mass is the harmonic mean over directions.", "The distance to the next band is the least at one k-point, among the states within 0.1 eV of the edge.", "Spin–orbit coupling on its heavy atoms can change the masses markedly.", "Coordinates of k are in the reciprocal axes of the conventional cell.", "The remaining notes are on the crystal's structure and ground state.", "Nearly all the compounds of Fr from which the hull is built are copies of like elements' compounds, so a missing competing phase is likelier than usual.", "The gap in r²SCAN is typically 20 to 30% too narrow, by our tests.", "With spin–orbit coupling a gap in r²SCAN is usually too narrow, so it needn't be nearer the real one than the gap without."], "caution": "Some of these results are doubtful; see the notes after them.", "structure": {"cell": {"a": 7.002, "c": 8.201}, "sites": [["Fr", "2a", 0, 0, 0], ["Fr", "2c", 0, 0.5, 0.25], ["Tl", "2b", 0, 0, 0.5], ["Nb", "2d", 0, 0.5, 0.75], ["O", "8g", 0.1328, 0.327, 0.6208]], "relaxed_in": "r²SCAN", "starting_structure": "a guess, made by putting other elements into another crystal's structure, with its cell estimated from like compounds, by learned potentials and a fit to DFT's volumes"}, "values": {"electron_mass_mₑ": 0.62, "electron_masses_by_direction_mₑ": {"in the ab plane": 0.9, "along c": 0.38}, "electron_density_of_states_mass_mₑ": 1.0, "effective_density_of_conduction_states_at_300_K_per_cm3": 2.7e+19, "conduction_bottom_at": "near k = (0, 0, 0.5)", "distance_to_the_next_conduction_band_eV": 2.09, "hole_mass_mₑ": 6.1, "hole_masses_by_direction_mₑ": {"in the ab plane": 5.3, "along c": 9.0}, "hole_density_of_states_mass_mₑ": 15, "effective_density_of_valence_states_at_300_K_per_cm3": 1.5e+21, "valence_top_at": "zone-boundary point k = (0.5, 0.5, 0.5)", "distance_to_the_next_valence_band_eV": 0.75}, "ground_state": {"method": "r²SCAN", "program": "dft", "energy_above_hull_meV_per_atom": 46, "magnetic_order": "none"}, "notes_on_the_results": {"on_the_method": {"known_error": "We have no test on bands as narrow as its holes', whose masses depend strongly on the functional, and whose real carriers often hop as small polarons, while in our tests the electrons' masses of 12 semiconductors were 8% off HSE06's."}}, "run_times": {"this_property": ["r²SCAN single point with band energies, 3 runs (8 atoms, 4×4×4 k-mesh): from 12 s (bands at 1 k-point) to 41 s (bands at 101 k-points) on 4 vCPUs (Intel Xeon), summing to 75 s.", "r²SCAN single point with band energies, 4 runs (8 atoms, 4×4×4 k-mesh): from 22 s (bands at 320 k-points) to 38 s (bands at 252 k-points) on 16 vCPUs (Intel Xeon), summing to 2.2 min.", "BoltzTraP2, band interpolation and Boltzmann transport (8 atoms, 2 bands, 649 irreducible k-points): 22 s on 4 vCPUs (AMD EPYC).", "Together these used 41 vCPU-minutes."]}}